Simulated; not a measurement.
{"formula": "Y2Rh4In3", "space_group": "Cmce", "property": "plasma frequency and Fermi velocity", "method": {"name": "r²SCAN", "program": "The DFT code and BoltzTraP2 26.3.1", "known_error": "In our tests on 28 metals, its plasma frequencies missed the measured ones by 13% in the median and were mostly too high, most of all in the magnets Fe and FeSn, at 1.7 and 2.6 times the measured."}, "notes": ["BoltzTraP2 interpolated the bands from 1836 irreducible k-points. The sums over the Fermi surface are at 300 K, without spin–orbit coupling. The plasma frequency is Drude's, unscreened. All electrons are taken to have one mean free path λ, which isn't calculated. Correlations that make electrons heavier are left out."], "structure": {"cell": {"a": 5.881, "b": 16.887, "c": 7.066}, "sites": [["Y", "8f", 0, 0.1005, 0.4154], ["Rh", "8e", 0.25, 0.4238, 0.25], ["Rh", "8f", 0, 0.1621, 0.0328], ["In", "4a", 0, 0, 0], ["In", "8e", 0.25, 0.2641, 0.25]], "relaxed_in": "r²SCAN", "starting_structure": "a guess, made by putting other elements into a known structure and scaling its cell"}, "values": {"plasma_frequency_eV": 2.56, "rms_fermi_velocity_1e5_m_per_s": 3.23, "resistivity_times_mean_free_path_1e-16_ohm_m2": 26.5, "lowest_plasma_frequency_eV": 2.23, "highest_plasma_frequency_eV": 2.88, "resistivity_times_mean_free_path_along_best_axis_1e-16_ohm_m2": 22.3, "resistivity_times_mean_free_path_along_worst_axis_1e-16_ohm_m2": 33.5}, "ground_state": {"method": "r²SCAN", "program": "dft", "energy_above_hull_meV_per_atom": 60, "magnetic_order": "none"}, "notes_on_the_results": {"notes": ["The plasma frequency is 2.88 eV along c, 2.54 along b and 2.23 along a, with a root mean square of 2.56. On their own k-mesh, these sums have 0.47 states per eV and atom at the Fermi level.", "The resistivity times λ is 22.3 × 10⁻¹⁶ Ω m² along c, 26.0 along b and 33.5 along a, with a harmonic mean of 26.5."]}, "run_times": {"this_property": ["r²SCAN single point with band energies, 11 runs (18 atoms, 144 k-points): from 22 s (bands at 50 k-points) to 2.1 min (bands at 735 k-points) on 16 vCPUs (Intel Xeon), summing to 14 min.", "BoltzTraP2, band interpolation and Boltzmann transport, 5 runs (18 atoms, 7 bands): from 3 s (50 irreducible k-points) to 15 s (1,836 irreducible k-points) on 4 vCPUs (AMD EPYC), summing to 28 s.", "Together these used 3.6 vCPU-hours."]}}